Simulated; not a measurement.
{"material": "P2₁/m PbTi₃O₇(101) on P2₁/c La₂SiO₅(100)", "family": "junctions of semiconductors and insulators", "design": {"substrate": "La2SiO5", "film": "PbTi3O7", "fit": 1}, "method": "One abrupt interface between two stoichiometric slabs in vacuum, at 0 K, with the film strained to the substrate. Indices are on the axes of each space group's standard setting. Each crystal was relaxed beforehand in r²SCAN+rVV10 in VASP. The learned potential PET-MAD ranked its faces and endings, and with D3 chose the arrangement, and but for magnetic metals and some other magnets set the film's thinning and inner displacements and each slab's far face, which DFT holds as they are. r²SCAN+rVV10 in our DFT code (PAW, 480 eV, dipole correction) relaxed up to 6 Å on each side of the interface, and the same atoms of each slab alone, for up to three pairs of endings. The values are those of the pair with the highest work of separation less the cost of its two cuts, which is the potential's less what the bare slabs gain in DFT. Band edges are those of the unstrained bulk crystals in HSE06, plus any spin–orbit shift from r²SCAN in VASP, lined up by the atoms' potentials in each slab's middle, and followed to the interface along any field there.", "check_against_measurements": {"summary": "The valence offsets were compared with published measurements on 103 pairs, whatever face was measured, and the conduction offsets on 40, many of them derived from measured gaps. They were 0.91 and 0.93 eV off (root mean square). Half of the valence offsets were within 0.38 eV, but 19 missed by over 1 eV, and the worst by 3.9 eV. Sorted afterwards, those with a face that is said to be made neutral by a partly filled plane, or with a warning of a field, did no better than predicting no change, and those with a gap of over 6 eV were about 1.2 eV off. The work and the dipole are unchecked. About a fifth of the library was added after this comparison: most of its magnets, ordered alloys and semimetals, every crystal of over 24 atoms, and those with Pr, Nd or a noble gas.", "properties": {"valence offset": {"bar": "missed, with a mean error in a change of 0.92 eV, against a bar of 0.35 and 1.76 for predicting no change", "least_change_taken_as_resolved": "0.95 eV"}, "conduction offset": {"bar": "missed, with a mean error in a change of 0.70 eV, against a bar of 0.35 and 1.42 for predicting no change", "least_change_taken_as_resolved": "0.95 eV"}}}, "warnings": ["Only those faces of La₂SiO₅ that have small cells were tried, so it may have one of lower energy.", "Nothing tests how far the two crystals would react in time, or whether this interface could be grown. Other faces, endings or oxygen contents can give very different values."], "caution": "Some of these results are doubtful; see the notes after them.", "substrate": {"formula": "La2SiO5", "space_group": "P2_1/c", "lattice_lengths_A": [9.279, 7.502, 7.012], "face": "(100)", "cells_in_the_ending": 1, "outer_planes_before_relaxing": "La₂O₂, O₂ at 0.4 Å, Si₂O₂ at 1.0 Å, O₄ at 2.6 Å", "on_the_relaxed_bare_face": "each element's outermost atom lies at a depth of 0.0 Å for O, 0.1 Å for La and 0.6 Å for Si", "hse06_gap_eV": 6.24, "r2scan_rvv10_gap_without_spin_orbit_coupling_eV": 5.07, "spin_orbit_coupling_included": true, "bare_ionisation_energy_eV": 6.04, "bare_electron_affinity_eV": -0.2}, "film": {"formula": "PbTi3O7", "space_group": "P2_1/m", "lattice_lengths_A": [6.585, 3.808, 10.722], "face": "(101)", "cells_in_the_ending": 1, "outer_planes_before_relaxing": "O, TiO at 1.0 Å, PbO at 1.2 Å, TiO at 1.6 Å (the cut goes through a plane of TiO₂, and leaves it partly filled, with O)", "on_the_relaxed_bare_face": "each element's outermost atom lies at a depth of 0.0 Å for O, 1.2 Å for Pb and 1.2 Å for Ti", "note": "The lattice lengths are the unstrained crystal's, and the bare levels the strained film's.", "hse06_gap_eV": 3.29, "r2scan_rvv10_gap_without_spin_orbit_coupling_eV": 2.32, "spin_orbit_coupling_included": true, "bare_ionisation_energy_eV": 7.03, "bare_electron_affinity_eV": 3.74}, "fit": "2 cells of PbTi₃O₇(101) on 2 of La₂SiO₅(100), with [010] along [010], in 105.2 Å² and 368 atoms; the film is strained by +5.0% and −1.5% in the plane and −0.9% along its normal", "values": {"valence_offset_eV": 0.36, "conduction_offset_eV": -2.59, "work_of_separation_J_per_m2": 0.8, "shortest_distance_across_A": 1.9, "interface_dipole_eV": 1.35, "alignment": "straddling (type I), with the lower conduction edge in PbTi₃O₇ and the higher valence edge in PbTi₃O₇"}, "standard_errors": {}, "definitions": {"valence_offset_eV": "The film's valence edge less the substrate's.", "conduction_offset_eV": "The film's conduction edge less the substrate's.", "work_of_separation_J_per_m2": "The energy to part the interface into two relaxed slabs, with the film still strained.", "shortest_distance_across_A": "The shortest distance between an atom of the substrate and one of the film.", "interface_dipole_eV": "How far joining raises the film's levels against the substrate's, from where a common vacuum level puts them."}, "search": ["the learned potential PET-MAD, with D3's dispersion, relaxed 32 placings, and has a work of separation of 0.85 J/m² for this one", "La₂SiO₅ ends, before relaxing and in one cell of its face, in La₂O₂, O₂ at 0.4 Å, Si₂O₂ at 1.0 Å, O₄ at 2.6 Å", "PbTi₃O₇ ends, before relaxing and in one cell of its face, in O, TiO at 1.0 Å, PbO at 1.2 Å, TiO at 1.6 Å (the cut goes through a plane of TiO₂, and leaves it partly filled, with O)"], "other_endings": [], "bonding": "shortest distance across 1.90 Å (Ti–O, the film's atom first); contacts within 1.17 times their covalent radii and 0.7 Å of both atoms' shortest: Ti–O 1.0 per nm² at 1.90 Å, Pb–O 1.0 per nm² at 2.35 Å, O–La 5.7 per nm² at 2.44–2.92 Å, Ti–La 1.0 per nm² at 3.20 Å", "structure": {"cell_A": [[0.0, 7.502, 0.0], [-14.023, 0.0, 0.0], [0.0, 0.0, 60.48]], "symbols": "O O La La O O Si Si O O O O O O La La La La O O O O O O Si Si O O La La O O O O La La O O Si Si O O O O O O La La La La O O O O O O Si Si O O La La O O O O La La O O Si Si O O O O O O La La La La O O O O O O Si Si O O La La O O O O La La O O Si Si O O O O O O La La La La O O O O O O Si Si O O La La O O O O La La O O Si Si O O O O O O La La La La O O O O O O Si Si O O La La O O O O La La O O Si Si O O O O O O La La La La O O O O O O Si Si O O La La O O O Ti O Pb O O Ti O O Ti O O Ti O O Ti O O Pb O Ti O O Ti O Pb O O Ti O O Ti O O Ti O O Ti O O Pb O Ti O O Ti O Pb O O Ti O O Ti O O Ti O O Ti O O Pb O Ti O O Ti O Pb O O Ti O O Ti O O Ti O O Ti O O Pb O Ti O O Ti O Pb O O Ti O O Ti O O Ti O O Ti O O Pb O Ti O O Ti O Pb O O Ti O O Ti O O Ti O O Ti O O Pb O Ti O O Ti O Pb O O Ti O O Ti O O Ti O O Ti O O Pb O Ti O O Ti O Pb O O Ti O O Ti O O Ti O O Ti O O Pb O Ti O", "substrate_atoms": 192, "positions_from_the_learned_potential_A": [[-3.82, 2.06, 6.7], [-0.32, 1.68, 6.71], [-3.93, 4.42, 6.68], [-0.43, 6.83, 6.67], [-1.63, 4.18, 6.66], [-5.14, 7.06, 6.66], [-4.02, 0.57, 7.29], [-0.51, 3.17, 7.29], [-6.2, 4.18, 7.32], [-2.7, 7.07, 7.32], [-4.26, 0.82, 8.93], [-0.76, 2.93, 8.94], [-3.88, 4.63, 8.93], [-0.37, 6.61, 8.93], [-6.22, 4.69, 9.81], [-2.71, 6.56, 9.81], [-2.99, 2.74, 10.06], [-6.49, 1.01, 10.05], [-5.26, 2.82, 10.94], [-1.75, 0.93, 10.94], [-4.99, 6.49, 11.01], [-1.49, 4.76, 11.01], [-2.89, 3.22, 12.52], [-6.4, 0.53, 12.52], [-5.18, 6.92, 12.57], [-1.68, 4.34, 12.57], [-0.41, 3.47, 13.15], [-3.92, 0.28, 13.15], [-5.09, 2.6, 13.37], [-1.58, 1.15, 13.37], [-5.42, 5.65, 13.53], [-1.92, 5.61, 13.53], [-6.73, 1.86, 15.16], [-3.22, 1.89, 15.16], [-0.05, 4.91, 15.32], [-3.55, 6.35, 15.32], [-4.72, 4.03, 15.53], [-1.22, 7.22, 15.53], [-6.96, 0.58, 16.11], [-3.46, 3.17, 16.11], [-2.25, 4.28, 16.16], [-5.75, 6.97, 16.16], [-0.15, 0.99, 17.69], [-3.66, 2.76, 17.69], [-6.9, 4.7, 17.74], [-3.39, 6.55, 17.74], [-2.15, 4.69, 18.64], [-5.66, 6.57, 18.64], [-5.95, 2.82, 18.84], [-2.44, 0.94, 18.84], [-1.2, 2.8, 19.73], [-4.71, 0.95, 19.73], [-0.94, 6.51, 19.79], [-4.44, 4.74, 19.79], [-5.85, 3.22, 21.31], [-2.35, 0.53, 21.31], [-1.13, 6.92, 21.37], [-4.64, 4.34, 21.37], [-3.38, 3.47, 21.94], [-6.88, 0.28, 21.94], [-1.04, 2.6, 22.16], [-4.55, 1.15, 22.16], [-1.37, 5.65, 22.32], [-4.88, 5.61, 22.32], [-2.68, 1.86, 23.95], [-6.18, 1.89, 23.95], [-3.01, 4.91, 24.11], [-6.52, 6.35, 24.11], [-0.67, 4.03, 24.33], [-4.18, 7.22, 24.33], [-2.91, 0.58, 24.91], [-6.42, 3.17, 24.91], [-5.21, 4.28, 24.96], [-1.7, 6.97, 24.96], [-3.09, 1.04, 26.44], [-6.7, 2.76, 26.46], [-2.79, 4.66, 26.48], [-6.47, 6.51, 26.48], [-5.18, 4.68, 27.45], [-1.62, 6.5, 27.47], [-1.86, 2.77, 27.51], [-5.47, 0.95, 27.5], [-4.2, 2.76, 28.34], [-0.54, 0.9, 28.37], [-4.09, 6.64, 28.04], [-0.31, 4.69, 28.84], [-1.8, 2.88, 29.92], [-5.07, 0.43, 30.09], [-4.02, 6.72, 29.69], [-0.64, 3.99, 30.29], [-6.42, 3.14, 30.89], [-2.46, 7.03, 29.85], [-4.08, 2.8, 30.65], [-0.64, 0.7, 30.69], [-4.59, 5.28, 30.13], [-1.2, 5.01, 31.39], [-10.84, 2.06, 6.7], [-7.33, 1.68, 6.71], [-10.95, 4.42, 6.68], [-7.44, 6.83, 6.67], [-8.64, 4.18, 6.66], [-12.15, 7.06, 6.66], [-11.03, 0.57, 7.29], [-7.52, 3.17, 7.29], [-13.21, 4.18, 7.32], [-9.71, 7.07, 7.32], [-11.27, 0.82, 8.93], [-7.77, 2.93, 8.94], [-10.89, 4.63, 8.93], [-7.39, 6.61, 8.93], [-13.23, 4.69, 9.81], [-9.73, 6.56, 9.81], [-10.0, 2.74, 10.06], [-13.5, 1.01, 10.05], [-12.27, 2.82, 10.94], [-8.76, 0.93, 10.94], [-12.0, 6.49, 11.01], [-8.5, 4.76, 11.01], [-9.9, 3.22, 12.52], [-13.41, 0.53, 12.52], [-12.2, 6.92, 12.57], [-8.69, 4.34, 12.57], [-7.42, 3.47, 13.15], [-10.93, 0.28, 13.15], [-12.1, 2.6, 13.37], [-8.6, 1.15, 13.37], [-12.43, 5.65, 13.53], [-8.93, 5.61, 13.53], [-13.74, 1.86, 15.16], [-10.23, 1.89, 15.16], [-7.06, 4.91, 15.32], [-10.57, 6.35, 15.32], [-11.74, 4.03, 15.53], [-8.23, 7.22, 15.53], [-13.98, 0.58, 16.11], [-10.47, 3.17, 16.11], [-9.26, 4.28, 16.16], [-12.76, 6.97, 16.16], [-7.16, 0.99, 17.69], [-10.67, 2.76, 17.69], [-13.91, 4.7, 17.74], [-10.4, 6.55, 17.74], [-9.16, 4.69, 18.64], [-12.67, 6.57, 18.64], [-12.96, 2.82, 18.84], [-9.46, 0.94, 18.84], [-8.22, 2.8, 19.73], [-11.72, 0.95, 19.73], [-7.95, 6.51, 19.79], [-11.46, 4.74, 19.79], [-12.87, 3.22, 21.31], [-9.36, 0.53, 21.31], [-8.15, 6.92, 21.37], [-11.65, 4.34, 21.37], [-10.39, 3.47, 21.94], [-13.89, 0.28, 21.94], [-8.05, 2.6, 22.16], [-11.56, 1.15, 22.16], [-8.38, 5.65, 22.32], [-11.89, 5.61, 22.32], [-9.69, 1.86, 23.95], [-13.19, 1.89, 23.95], [-10.02, 4.91, 24.11], [-13.53, 6.35, 24.11], [-7.69, 4.03, 24.33], [-11.19, 7.22, 24.33], [-9.93, 0.58, 24.91], [-13.43, 3.17, 24.91], [-12.22, 4.28, 24.96], [-8.71, 6.97, 24.96], [-10.09, 1.01, 26.48], [-13.59, 2.77, 26.48], [-9.85, 4.66, 26.57], [-13.34, 6.49, 26.54], [-12.13, 4.71, 27.5], [-8.64, 6.5, 27.45], [-8.94, 2.8, 27.81], [-12.35, 0.91, 27.7], [-11.2, 2.83, 28.65], [-7.68, 0.9, 28.62], [-10.83, 6.6, 28.6], [-7.42, 4.58, 28.72], [-8.86, 3.29, 30.41], [-12.38, 0.32, 30.22], [-11.05, 6.84, 30.25], [-7.51, 4.25, 30.35], [-13.49, 3.03, 30.9], [-9.85, 0.3, 30.84], [-11.16, 3.07, 31.06], [-7.62, 0.84, 30.95], [-11.27, 5.36, 30.84], [-7.41, 5.69, 31.11], [-12.75, 2.89, 53.82], [-13.99, 2.95, 52.64], [-0.45, 4.81, 52.62], [-11.14, 5.25, 52.66], [-2.12, 2.94, 52.43], [-9.54, 3.02, 52.09], [-2.38, 4.81, 51.91], [-4.27, 4.83, 51.74], [-12.74, 2.85, 51.2], [-5.96, 4.84, 50.96], [-6.48, 2.97, 51.22], [-8.03, 4.85, 50.64], [-8.5, 2.98, 50.65], [-1.83, 4.81, 50.23], [-10.46, 2.93, 49.57], [-12.28, 2.93, 49.43], [-5.4, 4.83, 49.26], [-12.63, 4.8, 48.98], [-3.68, 2.94, 48.88], [-0.33, 2.93, 48.85], [-0.73, 4.81, 48.64], [-8.14, 2.96, 48.59], [-2.36, 4.82, 47.77], [-9.7, 2.94, 47.66], [-10.13, 4.81, 47.44], [-6.67, 4.82, 47.35], [-11.84, 2.93, 47.3], [-5.07, 2.93, 47.0], [-12.11, 4.81, 46.81], [-0.05, 4.79, 46.68], [-8.65, 2.93, 46.0], [-1.91, 4.8, 45.83], [-2.35, 2.92, 45.79], [-3.91, 4.8, 45.31], [-4.35, 2.92, 45.28], [-11.63, 4.79, 45.11], [-6.21, 2.93, 44.43], [-8.17, 2.91, 44.3], [-1.19, 4.79, 44.1], [-8.44, 4.79, 43.8], [-13.61, 2.91, 43.76], [-10.16, 2.91, 43.66], [-10.58, 4.77, 43.44], [-3.9, 2.89, 43.34], [-12.18, 4.82, 42.58], [-5.51, 2.94, 42.47], [-5.93, 4.81, 42.26], [-2.47, 4.82, 42.16], [-7.65, 2.93, 42.12], [-0.88, 2.93, 41.81], [-7.92, 4.81, 41.62], [-9.88, 4.79, 41.49], [-4.45, 2.93, 40.81], [-11.74, 4.8, 40.64], [-12.17, 2.92, 40.6], [-13.74, 4.8, 40.13], [-0.15, 2.92, 40.09], [-7.43, 4.79, 39.92], [-2.01, 2.93, 39.24], [-3.97, 2.91, 39.11], [-11.01, 4.79, 38.92], [-4.24, 4.79, 38.61], [-9.42, 2.91, 38.57], [-5.96, 2.91, 38.48], [-6.38, 4.77, 38.26], [-13.71, 2.91, 38.17], [-7.97, 4.8, 37.34], [-1.32, 2.91, 37.31], [-1.64, 4.79, 37.08], [-12.44, 4.79, 37.09], [-3.42, 2.92, 36.93], [-10.76, 2.91, 36.58], [-3.75, 4.82, 36.45], [-5.66, 4.72, 36.31], [-0.03, 2.79, 35.71], [-7.61, 4.78, 35.35], [-8.12, 2.9, 35.36], [-9.63, 4.77, 34.65], [-10.13, 2.92, 34.92], [-3.16, 4.89, 34.83], [-11.66, 2.87, 33.82], [-13.63, 2.95, 34.01], [-6.64, 4.59, 33.84], [-13.81, 4.81, 33.75], [-5.22, 2.78, 34.14], [-1.52, 2.99, 33.48], [-2.05, 4.77, 33.09], [-3.69, 4.34, 32.46], [-12.75, 6.64, 53.82], [-13.99, 6.7, 52.64], [-0.45, 1.06, 52.62], [-11.14, 1.5, 52.66], [-2.12, 6.69, 52.43], [-9.54, 6.77, 52.09], [-2.38, 1.06, 51.91], [-4.27, 1.08, 51.74], [-12.74, 6.61, 51.2], [-5.96, 1.09, 50.96], [-6.48, 6.72, 51.22], [-8.03, 1.1, 50.64], [-8.5, 6.73, 50.65], [-1.83, 1.06, 50.23], [-10.46, 6.68, 49.57], [-12.28, 6.68, 49.43], [-5.4, 1.08, 49.26], [-12.63, 1.05, 48.98], [-3.68, 6.69, 48.88], [-0.33, 6.68, 48.85], [-0.73, 1.06, 48.64], [-8.14, 6.71, 48.59], [-2.36, 1.07, 47.77], [-9.7, 6.69, 47.66], [-10.13, 1.06, 47.44], [-6.67, 1.07, 47.35], [-11.84, 6.68, 47.3], [-5.07, 6.68, 47.0], [-12.11, 1.06, 46.81], [-0.05, 1.04, 46.68], [-8.65, 6.68, 46.0], [-1.91, 1.05, 45.83], [-2.35, 6.67, 45.79], [-3.91, 1.05, 45.31], [-4.35, 6.67, 45.28], [-11.63, 1.04, 45.11], [-6.21, 6.68, 44.43], [-8.17, 6.66, 44.3], [-1.19, 1.03, 44.1], [-8.44, 1.04, 43.8], [-13.61, 6.66, 43.76], [-10.16, 6.66, 43.66], [-10.58, 1.02, 43.44], [-3.9, 6.64, 43.34], [-12.18, 1.07, 42.58], [-5.51, 6.69, 42.47], [-5.93, 1.06, 42.26], [-2.47, 1.07, 42.16], [-7.65, 6.68, 42.12], [-0.88, 6.68, 41.81], [-7.92, 1.06, 41.62], [-9.88, 1.04, 41.49], [-4.45, 6.68, 40.81], [-11.74, 1.05, 40.64], [-12.17, 6.67, 40.6], [-13.74, 1.05, 40.13], [-0.15, 6.67, 40.09], [-7.43, 1.04, 39.92], [-2.01, 6.68, 39.24], [-3.97, 6.66, 39.11], [-11.01, 1.03, 38.92], [-4.24, 1.04, 38.61], [-9.42, 6.66, 38.57], [-5.96, 6.66, 38.48], [-6.38, 1.02, 38.26], [-13.72, 6.66, 38.18], [-7.93, 0.97, 37.3], [-1.34, 6.67, 37.33], [-1.71, 1.05, 37.1], [-12.44, 1.02, 37.07], [-3.43, 6.67, 36.99], [-10.65, 6.64, 36.63], [-3.79, 1.03, 36.55], [-5.61, 1.13, 36.27], [-0.19, 6.8, 35.74], [-7.71, 0.99, 35.22], [-8.06, 6.62, 35.23], [-9.59, 1.02, 34.64], [-10.16, 6.63, 34.92], [-3.32, 1.02, 34.8], [-11.8, 6.74, 34.14], [-13.69, 6.64, 34.07], [-6.85, 1.12, 33.63], [-13.99, 1.03, 33.36], [-5.45, 5.97, 32.42], [-1.59, 6.66, 33.39], [-2.0, 1.05, 33.54], [-2.82, 1.19, 32.03]], "relaxed_positions_A": [[-3.82, 2.06, 6.7], [-0.32, 1.68, 6.71], [-3.93, 4.42, 6.68], [-0.43, 6.83, 6.67], [-1.63, 4.18, 6.66], [-5.14, 7.06, 6.66], [-4.02, 0.57, 7.29], [-0.51, 3.17, 7.29], [-6.2, 4.18, 7.32], [-2.7, 7.07, 7.32], [-4.26, 0.82, 8.93], [-0.76, 2.93, 8.94], [-3.88, 4.63, 8.93], [-0.37, 6.61, 8.93], [-6.22, 4.69, 9.81], [-2.71, 6.56, 9.81], [-2.99, 2.74, 10.06], [-6.49, 1.01, 10.05], [-5.26, 2.82, 10.94], [-1.75, 0.93, 10.94], [-4.99, 6.49, 11.01], [-1.49, 4.76, 11.01], [-2.89, 3.22, 12.52], [-6.4, 0.53, 12.52], [-5.18, 6.92, 12.57], [-1.68, 4.34, 12.57], [-0.41, 3.47, 13.15], [-3.92, 0.28, 13.15], [-5.09, 2.6, 13.37], [-1.58, 1.15, 13.37], [-5.42, 5.65, 13.53], [-1.92, 5.61, 13.53], [-6.73, 1.86, 15.16], [-3.22, 1.89, 15.16], [-0.05, 4.91, 15.32], [-3.55, 6.35, 15.32], [-4.72, 4.03, 15.53], [-1.22, 7.22, 15.53], [-6.96, 0.58, 16.11], [-3.46, 3.17, 16.11], [-2.25, 4.28, 16.16], [-5.75, 6.97, 16.16], [-0.15, 0.99, 17.69], [-3.66, 2.76, 17.69], [-6.9, 4.7, 17.74], [-3.39, 6.55, 17.74], [-2.15, 4.69, 18.64], [-5.66, 6.57, 18.64], [-5.95, 2.82, 18.84], [-2.44, 0.94, 18.84], [-1.2, 2.8, 19.73], [-4.71, 0.95, 19.73], [-0.94, 6.51, 19.79], [-4.44, 4.74, 19.79], [-5.85, 3.22, 21.31], [-2.35, 0.53, 21.31], [-1.13, 6.92, 21.37], [-4.64, 4.34, 21.37], [-3.38, 3.47, 21.94], [-6.88, 0.28, 21.94], [-1.04, 2.6, 22.16], [-4.55, 1.15, 22.16], [-1.37, 5.65, 22.32], [-4.88, 5.61, 22.32], [-2.68, 1.86, 23.95], [-6.18, 1.89, 23.95], [-3.01, 4.91, 24.11], [-6.52, 6.35, 24.11], [-0.67, 4.03, 24.33], [-4.18, 7.22, 24.33], [-2.91, 0.58, 24.91], [-6.42, 3.17, 24.91], [-5.21, 4.28, 24.96], [-1.7, 6.97, 24.96], [-3.08, 1.03, 26.46], [-6.71, 2.77, 26.47], [-2.8, 4.66, 26.52], [-6.46, 6.51, 26.51], [-5.17, 4.68, 27.43], [-1.62, 6.52, 27.47], [-1.85, 2.78, 27.51], [-5.46, 0.95, 27.48], [-4.2, 2.76, 28.35], [-0.53, 0.91, 28.4], [-4.1, 6.64, 28.07], [-0.3, 4.7, 28.88], [-1.79, 2.88, 29.95], [-5.07, 0.43, 30.14], [-4.03, 6.72, 29.71], [-0.63, 3.99, 30.32], [-6.4, 3.16, 30.99], [-2.46, 7.03, 29.89], [-4.08, 2.78, 30.64], [-0.63, 0.72, 30.69], [-4.58, 5.28, 30.19], [-1.2, 5.01, 31.44], [-10.84, 2.06, 6.7], [-7.33, 1.68, 6.71], [-10.95, 4.42, 6.68], [-7.44, 6.83, 6.67], [-8.64, 4.18, 6.66], [-12.15, 7.06, 6.66], [-11.03, 0.57, 7.29], [-7.52, 3.17, 7.29], [-13.21, 4.18, 7.32], [-9.71, 7.07, 7.32], [-11.27, 0.82, 8.93], [-7.77, 2.93, 8.94], [-10.89, 4.63, 8.93], [-7.39, 6.61, 8.93], [-13.23, 4.69, 9.81], [-9.73, 6.56, 9.81], [-10.0, 2.74, 10.06], [-13.5, 1.01, 10.05], [-12.27, 2.82, 10.94], [-8.76, 0.93, 10.94], [-12.0, 6.49, 11.01], [-8.5, 4.76, 11.01], [-9.9, 3.22, 12.52], [-13.41, 0.53, 12.52], [-12.2, 6.92, 12.57], [-8.69, 4.34, 12.57], [-7.42, 3.47, 13.15], [-10.93, 0.28, 13.15], [-12.1, 2.6, 13.37], [-8.6, 1.15, 13.37], [-12.43, 5.65, 13.53], [-8.93, 5.61, 13.53], [-13.74, 1.86, 15.16], [-10.23, 1.89, 15.16], [-7.06, 4.91, 15.32], [-10.57, 6.35, 15.32], [-11.74, 4.03, 15.53], [-8.23, 7.22, 15.53], [-13.98, 0.58, 16.11], [-10.47, 3.17, 16.11], [-9.26, 4.28, 16.16], [-12.76, 6.97, 16.16], [-7.16, 0.99, 17.69], [-10.67, 2.76, 17.69], [-13.91, 4.7, 17.74], [-10.4, 6.55, 17.74], [-9.16, 4.69, 18.64], [-12.67, 6.57, 18.64], [-12.96, 2.82, 18.84], [-9.46, 0.94, 18.84], [-8.22, 2.8, 19.73], [-11.72, 0.95, 19.73], [-7.95, 6.51, 19.79], [-11.46, 4.74, 19.79], [-12.87, 3.22, 21.31], [-9.36, 0.53, 21.31], [-8.15, 6.92, 21.37], [-11.65, 4.34, 21.37], [-10.39, 3.47, 21.94], [-13.89, 0.28, 21.94], [-8.05, 2.6, 22.16], [-11.56, 1.15, 22.16], [-8.38, 5.65, 22.32], [-11.89, 5.61, 22.32], [-9.69, 1.86, 23.95], [-13.19, 1.89, 23.95], [-10.02, 4.91, 24.11], [-13.53, 6.35, 24.11], [-7.69, 4.03, 24.33], [-11.19, 7.22, 24.33], [-9.93, 0.58, 24.91], [-13.43, 3.17, 24.91], [-12.22, 4.28, 24.96], [-8.71, 6.97, 24.96], [-10.09, 1.01, 26.49], [-13.59, 2.77, 26.49], [-9.85, 4.65, 26.61], [-13.34, 6.5, 26.58], [-12.12, 4.71, 27.49], [-8.64, 6.51, 27.44], [-8.92, 2.81, 27.81], [-12.34, 0.9, 27.69], [-11.19, 2.83, 28.67], [-7.66, 0.9, 28.64], [-10.83, 6.6, 28.61], [-7.4, 4.57, 28.77], [-8.83, 3.26, 30.46], [-12.38, 0.32, 30.25], [-11.05, 6.83, 30.26], [-7.5, 4.25, 30.4], [-13.5, 3.05, 30.98], [-9.86, 0.29, 30.85], [-11.15, 3.04, 31.03], [-7.63, 0.84, 30.95], [-11.25, 5.35, 30.86], [-7.42, 5.69, 31.17], [-12.75, 2.89, 53.86], [-14.0, 2.94, 52.68], [-0.46, 4.81, 52.66], [-11.15, 5.25, 52.7], [-2.13, 2.93, 52.47], [-9.55, 3.01, 52.13], [-2.39, 4.81, 51.95], [-4.28, 4.82, 51.78], [-12.75, 2.85, 51.23], [-5.96, 4.83, 51.0], [-6.49, 2.96, 51.26], [-8.03, 4.84, 50.68], [-8.51, 2.98, 50.69], [-1.84, 4.8, 50.27], [-10.47, 2.92, 49.61], [-12.29, 2.92, 49.47], [-5.41, 4.82, 49.3], [-12.64, 4.79, 49.02], [-3.69, 2.93, 48.92], [-0.34, 2.92, 48.89], [-0.74, 4.8, 48.68], [-8.15, 2.95, 48.62], [-2.37, 4.82, 47.81], [-9.71, 2.94, 47.7], [-10.13, 4.8, 47.48], [-6.68, 4.81, 47.38], [-11.85, 2.92, 47.34], [-5.08, 2.92, 47.04], [-12.12, 4.8, 46.84], [-0.06, 4.78, 46.72], [-8.66, 2.92, 46.04], [-1.92, 4.79, 45.86], [-2.36, 2.91, 45.83], [-3.92, 4.79, 45.35], [-4.36, 2.91, 45.32], [-11.64, 4.78, 45.15], [-6.22, 2.92, 44.47], [-8.18, 2.9, 44.34], [-1.2, 4.78, 44.14], [-8.44, 4.78, 43.84], [-13.62, 2.9, 43.8], [-10.17, 2.9, 43.7], [-10.59, 4.76, 43.48], [-3.91, 2.88, 43.37], [-12.19, 4.82, 42.62], [-5.52, 2.94, 42.51], [-5.94, 4.8, 42.3], [-2.48, 4.81, 42.2], [-7.65, 2.92, 42.16], [-0.88, 2.92, 41.85], [-7.92, 4.8, 41.66], [-9.88, 4.78, 41.53], [-4.46, 2.92, 40.85], [-11.74, 4.79, 40.68], [-12.18, 2.91, 40.64], [-13.75, 4.79, 40.17], [-0.16, 2.91, 40.13], [-7.44, 4.78, 39.96], [-2.02, 2.92, 39.28], [-3.98, 2.9, 39.15], [-11.02, 4.78, 38.96], [-4.25, 4.78, 38.65], [-9.42, 2.9, 38.61], [-5.97, 2.9, 38.51], [-6.39, 4.76, 38.3], [-13.73, 2.91, 38.21], [-7.99, 4.79, 37.4], [-1.34, 2.9, 37.33], [-1.67, 4.78, 37.12], [-12.46, 4.78, 37.11], [-3.44, 2.91, 36.99], [-10.77, 2.91, 36.64], [-3.77, 4.8, 36.47], [-5.68, 4.71, 36.38], [-0.07, 2.78, 35.75], [-7.62, 4.77, 35.39], [-8.12, 2.89, 35.4], [-9.63, 4.76, 34.73], [-10.13, 2.91, 34.98], [-3.19, 4.85, 34.86], [-11.68, 2.85, 33.9], [-13.65, 2.94, 34.04], [-6.65, 4.62, 33.89], [-13.81, 4.8, 33.82], [-5.25, 2.8, 34.05], [-1.51, 2.97, 33.49], [-2.06, 4.75, 33.11], [-3.69, 4.3, 32.5], [-12.75, 6.64, 53.86], [-14.0, 6.69, 52.68], [-0.46, 1.06, 52.66], [-11.15, 1.5, 52.7], [-2.13, 6.68, 52.47], [-9.55, 6.76, 52.13], [-2.39, 1.06, 51.95], [-4.28, 1.07, 51.78], [-12.75, 6.6, 51.23], [-5.96, 1.08, 51.0], [-6.49, 6.71, 51.26], [-8.03, 1.09, 50.68], [-8.51, 6.73, 50.69], [-1.84, 1.05, 50.27], [-10.47, 6.67, 49.61], [-12.29, 6.67, 49.47], [-5.41, 1.07, 49.3], [-12.64, 1.04, 49.02], [-3.69, 6.68, 48.92], [-0.34, 6.67, 48.89], [-0.74, 1.05, 48.68], [-8.15, 6.7, 48.62], [-2.37, 1.06, 47.81], [-9.71, 6.69, 47.7], [-10.13, 1.05, 47.48], [-6.68, 1.06, 47.38], [-11.85, 6.67, 47.34], [-5.08, 6.68, 47.04], [-12.12, 1.05, 46.84], [-0.06, 1.03, 46.72], [-8.66, 6.68, 46.04], [-1.92, 1.04, 45.86], [-2.36, 6.66, 45.83], [-3.92, 1.04, 45.35], [-4.36, 6.67, 45.32], [-11.64, 1.03, 45.15], [-6.22, 6.67, 44.47], [-8.18, 6.65, 44.34], [-1.2, 1.03, 44.14], [-8.44, 1.03, 43.84], [-13.62, 6.65, 43.8], [-10.17, 6.65, 43.7], [-10.59, 1.01, 43.48], [-3.91, 6.63, 43.37], [-12.19, 1.06, 42.62], [-5.52, 6.69, 42.51], [-5.94, 1.05, 42.3], [-2.48, 1.06, 42.2], [-7.65, 6.67, 42.16], [-0.88, 6.68, 41.85], [-7.92, 1.05, 41.66], [-9.88, 1.03, 41.53], [-4.46, 6.68, 40.85], [-11.74, 1.04, 40.68], [-12.18, 6.66, 40.64], [-13.75, 1.04, 40.17], [-0.16, 6.67, 40.13], [-7.44, 1.03, 39.96], [-2.02, 6.67, 39.28], [-3.98, 6.65, 39.15], [-11.02, 1.03, 38.96], [-4.25, 1.03, 38.65], [-9.42, 6.65, 38.61], [-5.97, 6.65, 38.51], [-6.39, 1.01, 38.3], [-13.74, 6.65, 38.22], [-7.96, 0.97, 37.37], [-1.36, 6.66, 37.35], [-1.74, 1.04, 37.14], [-12.45, 1.01, 37.09], [-3.45, 6.67, 37.02], [-10.67, 6.63, 36.68], [-3.81, 1.02, 36.57], [-5.65, 1.11, 36.33], [-0.21, 6.79, 35.79], [-7.69, 0.98, 35.26], [-8.07, 6.62, 35.29], [-9.61, 1.01, 34.72], [-10.16, 6.63, 34.98], [-3.35, 1.06, 34.83], [-11.82, 6.74, 34.23], [-13.71, 6.63, 34.12], [-6.89, 1.1, 33.66], [-13.99, 1.01, 33.41], [-5.45, 5.98, 32.42], [-1.6, 6.64, 33.44], [-2.02, 1.03, 33.56], [-2.86, 1.17, 32.08]], "largest_force_eV_per_A": 0.04}, "notes_on_the_results": {"warnings": ["PbTi₃O₇'s bare levels, and so the dipole, are those of its partly filled plane, and may be far from a real surface's. So may the line-up, where the crystals hardly bond.", "The joined cell has rearranged, moving an atom of Pb in PbTi₃O₇ by 1.2 Å, and another search could end elsewhere.", "The crystals have begun to react or mix, and the values include that. These atoms have lost at least half of their shortest bonds to their own crystal, and are bonded to the other: 1 Pb of PbTi₃O₇ (from O to O)."]}, "run_times": ["structure search with the learned potential PET-MAD and D3 (368 atoms): 994 s on 16 vCPUs (Intel Xeon).", "r²SCAN+rVV10 potentials and edges of a bulk crystal in our DFT code, 2 runs (22 to 32 atoms): 18 to 19 s each on 16 vCPUs (AMD EPYC, Intel Xeon).", "HSE06 band edges of a bulk crystal in our DFT code, 2 runs (22 to 32 atoms): 10 to 12 s each on 60 vCPUs (AMD EPYC).", "r²SCAN+rVV10 relaxation of a slab in our DFT code, 3 runs (176 to 368 atoms): 285 to 3,062 s each on 16 vCPUs (AMD EPYC, Intel Xeon).", "r²SCAN+rVV10 single point of a slab in our DFT code (368 atoms): 520 s on 60 vCPUs (Intel Xeon).", "r²SCAN+rVV10 single point of a slab in our DFT code, 2 runs (176 to 192 atoms): 276 to 334 s each on 16 vCPUs (Intel Xeon)."]}